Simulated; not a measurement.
{"material": "P-3m1 Sb₂Te(0001) on R3m MoS₂(0001)", "family": "metals on semiconductors and insulators", "design": {"substrate": "MoS2 R3m", "film": "Sb2Te", "fit": 1}, "method": "One abrupt interface between two stoichiometric slabs in vacuum, at 0 K, with the film strained to the substrate. Indices are on the axes of each space group's standard setting. Each crystal was relaxed beforehand in r²SCAN+rVV10 in VASP. The learned potential PET-MAD ranked its faces and endings, and with D3 chose the arrangement, and but for magnetic metals and some other magnets set the film's thinning and inner displacements and each slab's far face, which DFT holds as they are. r²SCAN+rVV10 in our DFT code (PAW, 480 eV, dipole correction) relaxed up to 6 Å on each side of the interface, and the same atoms of each slab alone, for up to three pairs of endings. The values are those of the pair with the highest work of separation less the cost of its two cuts, which is the potential's less what the bare slabs gain in DFT. Band edges are those of the unstrained bulk crystals in HSE06, plus any spin–orbit shift from r²SCAN in VASP, lined up by the atoms' potentials in each slab's middle, and followed to the interface along any field there.", "check_against_measurements": {"summary": "The barriers were compared with published measurements on 249 pairs, whatever face was measured and with a pair's two barriers related by its measured gap, and were 0.45 eV off for electrons and 0.53 for holes (root mean square), with the largest misses on wide gaps. Their differences between two substrates under one metal beat predicting none, though for electrons only narrowly without the gaps of over 5 eV, but those between two metals on one substrate didn't: they were 0.44 eV off against 0.38, though 70% of those measured at 0.2 eV or more had the right sign. The works were compared with those of 62 pairs, mostly from liquid drops on ceramics or glass and then raised by 28% (the median by which the solid metals' calculated surface energies exceed their liquids' measured surface tensions), and were 0.76 J/m² too high on average, most of all on nitrides, SiC and diamond, and their differences were worse than predicting none (1.04 against 0.54 J/m²). The dipole is unchecked. Where two metals' barriers were calculated to differ by 0.65 eV or more, the measured difference was typically a third of that, so a ranking of metals is the calculation's, and may not hold in real contacts. The 25 electron barriers that were calculated at 0.6 eV or less, with 1.5 eV or more for holes, were 0.5 eV too low on average. About a fifth of the library was added after this comparison: most of its magnets, ordered alloys and semimetals, every crystal of over 24 atoms, and those with Pr, Nd or a noble gas. Eleven electron barriers with those metals, seven of them Cr's, were then 0.77 eV off, or 0.43 without Cr on BN, which was 2.2 eV too low. Three more were stopped unfinished.", "properties": {"electron barrier": {"bar": "missed, with an error in a change of substrate of 0.63 eV, against a bar of 0.40 and 1.31 for predicting no change", "least_change_taken_as_resolved": "0.65 eV"}, "hole barrier": {"bar": "missed, with an error in a change of substrate of 0.80 eV, against a bar of 0.40 and 1.71 for predicting no change", "least_change_taken_as_resolved": "0.8 eV"}}, "failed": {"a barrier's change between two metals on one substrate": "an error of 0.44 eV, against a bar of 0.40 and 0.38 for predicting no change", "work of separation": "an error in a change of 1.04 J/m², against a bar of 0.45 and 0.54 for predicting no change"}}, "known_limit": "Against measurements of liquid metals on crystals with a gap, this method's works of separation did worse than predicting no change. They are those of ideal, clean faces, and can be many times the measured ones, above all on diamond, SiC and nitrides. Our DFT code often warns that a k-mesh, which is shifted off Γ, lacks the crystal's symmetry. For 107 bulk crystals with that warning, the HSE06 gaps were within 0.1 eV of VASP's. Its effect on the slabs is untested.", "warnings": ["Nothing tests whether the two crystals would react, or whether this interface could be grown. Other faces, endings or oxygen contents can give very different values."], "substrate": {"formula": "MoS2", "space_group": "R3m", "lattice_lengths_A": [3.178, 3.178, 18.608], "face": "(0001)", "cells_in_the_ending": 1, "outer_planes_before_relaxing": "S, Mo at 1.6 Å", "hse06_gap_eV": 1.41, "r2scan_rvv10_gap_without_spin_orbit_coupling_eV": 1.02, "spin_orbit_coupling_included": true, "bare_ionisation_energy_eV": 5.74, "bare_electron_affinity_eV": 4.33}, "film": {"formula": "Sb2Te", "space_group": "P-3m1", "lattice_lengths_A": [4.316, 4.316, 17.768], "face": "(0001)", "cells_in_the_ending": 1, "outer_planes_before_relaxing": "Sb, Sb at 1.5 Å", "note": "The lattice lengths are the unstrained crystal's, and the bare levels the strained film's.", "bare_work_function_eV": 4.06}, "fit": "4 cells of Sb₂Te(0001) on 7 of MoS₂(0001), with [1-210] along [41-50], in 61.2 Å² and 120 atoms; the film is strained by −2.6% and −2.6% in the plane and +4.2% along its normal", "values": {"electron_barrier_eV": 0.3, "hole_barrier_eV": 1.11, "work_of_separation_J_per_m2": 0.28, "shortest_distance_across_A": 3.43, "interface_dipole_eV": -0.57}, "standard_errors": {"interface_dipole_eV": 0.01, "shortest_distance_across_A": 0.03}, "definitions": {"electron_barrier_eV": "The substrate's conduction edge less the Fermi level.", "hole_barrier_eV": "The Fermi level less the substrate's valence edge.", "work_of_separation_J_per_m2": "The energy to part the interface into two relaxed slabs, with the film still strained.", "shortest_distance_across_A": "The shortest distance between an atom of the substrate and one of the film.", "interface_dipole_eV": "How far joining raises the film's levels against the substrate's, from where a common vacuum level puts them.", "standard_errors": "Rough allowances for tied endings, a field in a slab, charge in r²SCAN's bands or a semimetal's gap on the k-mesh. They aren't statistical, and leave out the method's own error."}, "search": ["the learned potential PET-MAD, with D3's dispersion, relaxed 32 placings of 2 pairs of endings, and has a work of separation of 0.37 J/m² for this one", "MoS₂ ends, before relaxing and in one cell of its face, in S, Mo at 1.6 Å", "Sb₂Te ends, before relaxing and in one cell of its face, in Sb, Sb at 1.5 Å"], "other_endings": ["in the same DFT with Sb₂Te ending in Te, Sb at 1.7 Å, which ranks 0.01 J/m² behind: electron barrier 0.30 eV, hole barrier 1.11 eV, dipole −0.55 eV and work of separation 0.28 J/m² (its joined cell's furthest atom, of S, moved 0.08 Å)", "another pair of endings ties with the first, in this ranking or in the potential's alone, so its values could have come first"], "bonding": "shortest distance across 3.43 Å (Sb–S, the film's atom first); contacts within 1.17 times their covalent radii and 0.7 Å of both atoms' shortest: none", "structure": {"cell_A": [[-1.589, 8.256, 0.0], [-6.355, -5.504, 0.0], [0.0, 0.0, 53.76]], "symbols": "S Mo S S Mo S S Mo S S Mo S S Mo S S Mo S S Mo S S Mo S S Mo S S Mo S S Mo S S Mo S S Mo S S Mo S S Mo S S Mo S S Mo S S Mo S S Mo S S Mo S S Mo S S Mo S S Mo S S Mo S S Mo S S Mo S S Mo S S Mo S Te Sb Te Sb Te Sb Sb Sb Sb Te Sb Te Sb Te Sb Sb Sb Sb Te Sb Te Sb Te Sb Sb Sb Sb Te Sb Te Sb Te Sb Sb Sb Sb", "substrate_atoms": 84, "positions_from_the_learned_potential_A": [[-3.18, -1.83, 6.62], [-3.18, 0.01, 8.17], [-3.18, -1.82, 9.72], [-4.77, -2.75, 12.76], [-4.77, -0.92, 14.31], [-4.77, -2.75, 15.87], [-4.77, -0.92, 18.96], [-3.18, -1.83, 20.52], [-4.77, -0.92, 22.07], [-3.17, -1.84, 25.09], [-3.17, -0.0, 26.65], [-3.17, -1.84, 28.17], [-4.77, 0.93, 6.62], [-4.77, 2.76, 8.17], [-4.77, 0.93, 9.72], [-6.36, 0.0, 12.76], [-6.36, 1.83, 14.31], [-6.36, 0.0, 15.87], [-6.36, 1.83, 18.96], [-4.77, 0.92, 20.52], [-6.36, 1.83, 22.07], [-4.76, 0.91, 25.1], [-4.75, 2.74, 26.65], [-4.76, 0.91, 28.21], [-1.59, 0.93, 6.62], [-1.59, 2.76, 8.17], [-1.59, 0.93, 9.72], [-3.18, 0.0, 12.76], [-3.18, 1.83, 14.31], [-3.18, 0.0, 15.87], [-3.18, 1.83, 18.96], [-1.59, 0.92, 20.52], [-3.18, 1.83, 22.07], [-1.58, 0.91, 25.1], [-1.58, 2.74, 26.65], [-1.59, 0.91, 28.21], [-3.18, 3.68, 6.62], [-3.18, 5.51, 8.17], [-3.18, 3.68, 9.72], [-4.77, 2.75, 12.76], [-4.77, 4.59, 14.31], [-4.77, 2.75, 15.87], [-4.77, 4.59, 18.96], [-3.18, 3.67, 20.52], [-4.77, 4.59, 22.07], [-3.16, 3.66, 25.1], [-3.16, 5.5, 26.64], [-3.16, 3.68, 28.2], [-6.36, 3.68, 6.62], [-4.77, -2.74, 8.17], [-6.36, 3.68, 9.72], [-0.0, 0.0, 12.76], [-6.36, -3.67, 14.31], [-7.94, 2.75, 15.87], [-6.36, -3.67, 18.96], [-6.36, 3.67, 20.52], [-6.36, -3.67, 22.07], [-6.34, 3.66, 25.09], [-4.76, -2.76, 26.64], [-6.33, 3.66, 28.2], [-6.36, -1.83, 6.62], [-6.36, 0.01, 8.17], [-6.36, -1.82, 9.72], [-1.59, 2.75, 12.76], [-1.59, 4.59, 14.31], [-1.59, 2.75, 15.87], [-1.59, 4.59, 18.96], [-6.36, -1.83, 20.52], [-1.59, 4.59, 22.07], [-6.35, -1.84, 25.1], [-6.35, -0.01, 26.66], [-6.34, -1.85, 28.21], [-1.59, 6.43, 6.62], [-0.0, 0.01, 8.17], [-1.59, 6.43, 9.72], [-3.18, 5.5, 12.76], [-1.59, -0.92, 14.31], [-3.18, 5.5, 15.87], [-1.59, -0.92, 18.96], [-1.59, 6.42, 20.52], [-1.59, -0.92, 22.07], [-1.57, 6.42, 25.1], [-7.93, 2.75, 26.66], [-1.59, 6.42, 28.21], [-5.31, 4.35, 47.14], [-2.92, 4.82, 45.42], [-3.72, 2.52, 43.4], [-5.31, 4.35, 41.42], [-2.93, 4.81, 39.67], [-3.72, 2.52, 36.96], [-5.31, 4.35, 35.39], [-2.91, 4.8, 33.03], [-3.73, 2.5, 31.46], [-1.34, 2.98, 47.14], [-5.31, -2.06, 45.42], [-6.1, -4.36, 43.4], [-1.34, 2.97, 41.42], [-5.31, -2.07, 39.67], [-6.1, -4.36, 36.96], [-1.34, 2.97, 35.4], [-5.31, -2.07, 33.03], [-6.13, -4.36, 31.46], [-4.51, 0.22, 47.14], [-2.13, 0.69, 45.42], [-2.93, -1.61, 43.4], [-4.51, 0.22, 41.42], [-2.13, 0.68, 39.67], [-2.93, -1.61, 36.96], [-4.52, 0.23, 35.39], [-2.13, 0.7, 33.06], [-2.91, -1.6, 31.49], [-2.13, 7.1, 47.14], [-6.1, 2.06, 45.42], [-6.9, -0.24, 43.4], [-2.13, 7.1, 41.42], [-6.1, 2.06, 39.67], [-6.9, -0.24, 36.96], [-2.13, 7.1, 35.4], [-6.12, 2.06, 33.02], [-6.89, -0.24, 31.44]], "relaxed_positions_A": [[-3.18, -1.83, 6.62], [-3.18, 0.01, 8.17], [-3.18, -1.82, 9.72], [-4.77, -2.75, 12.76], [-4.77, -0.92, 14.31], [-4.77, -2.75, 15.87], [-4.77, -0.92, 18.96], [-3.18, -1.83, 20.52], [-4.77, -0.92, 22.07], [-3.18, -1.84, 25.08], [-3.18, -0.01, 26.65], [-3.18, -1.85, 28.17], [-4.77, 0.93, 6.62], [-4.77, 2.76, 8.17], [-4.77, 0.93, 9.72], [-6.36, 0.0, 12.76], [-6.36, 1.83, 14.31], [-6.36, 0.0, 15.87], [-6.36, 1.83, 18.96], [-4.77, 0.92, 20.52], [-6.36, 1.83, 22.07], [-4.77, 0.91, 25.1], [-4.76, 2.74, 26.65], [-4.76, 0.91, 28.21], [-1.59, 0.93, 6.62], [-1.59, 2.76, 8.17], [-1.59, 0.93, 9.72], [-3.18, 0.0, 12.76], [-3.18, 1.83, 14.31], [-3.18, 0.0, 15.87], [-3.18, 1.83, 18.96], [-1.59, 0.92, 20.52], [-3.18, 1.83, 22.07], [-1.58, 0.91, 25.1], [-1.58, 2.74, 26.66], [-1.59, 0.91, 28.21], [-3.18, 3.68, 6.62], [-3.18, 5.51, 8.17], [-3.18, 3.68, 9.72], [-4.77, 2.75, 12.76], [-4.77, 4.59, 14.31], [-4.77, 2.75, 15.87], [-4.77, 4.59, 18.96], [-3.18, 3.67, 20.52], [-4.77, 4.59, 22.07], [-3.17, 3.66, 25.1], [-3.17, 5.5, 26.64], [-3.17, 3.68, 28.2], [-6.36, 3.68, 6.62], [-4.77, -2.74, 8.17], [-6.36, 3.68, 9.72], [0.0, 0.0, 12.76], [-6.36, -3.67, 14.31], [-7.94, 2.75, 15.87], [-6.36, -3.67, 18.96], [-6.36, 3.67, 20.52], [-6.36, -3.67, 22.07], [-6.35, 3.65, 25.1], [-4.76, -2.76, 26.64], [-6.34, 3.66, 28.2], [-6.36, -1.83, 6.62], [-6.36, 0.01, 8.17], [-6.36, -1.82, 9.72], [-1.59, 2.75, 12.76], [-1.59, 4.59, 14.31], [-1.59, 2.75, 15.87], [-1.59, 4.59, 18.96], [-6.36, -1.83, 20.52], [-1.59, 4.59, 22.07], [-6.36, -1.84, 25.1], [-6.35, -0.01, 26.66], [-6.34, -1.85, 28.21], [-1.59, 6.43, 6.62], [-0.0, 0.01, 8.17], [-1.59, 6.43, 9.72], [-3.18, 5.5, 12.76], [-1.59, -0.92, 14.31], [-3.18, 5.5, 15.87], [-1.59, -0.92, 18.96], [-1.59, 6.42, 20.52], [-1.59, -0.92, 22.07], [-1.58, 6.42, 25.1], [-7.94, 2.75, 26.66], [-1.59, 6.42, 28.21], [-5.28, 4.43, 47.3], [-2.89, 4.9, 45.57], [-3.69, 2.6, 43.55], [-5.28, 4.43, 41.57], [-2.89, 4.89, 39.83], [-3.69, 2.6, 37.12], [-5.28, 4.43, 35.55], [-2.93, 4.75, 33.09], [-3.73, 2.45, 31.53], [-1.31, 3.06, 47.3], [-5.28, -1.98, 45.57], [-6.07, -4.28, 43.55], [-1.31, 3.06, 41.57], [-5.28, -1.99, 39.83], [-6.07, -4.28, 37.12], [-1.31, 3.06, 35.55], [-5.32, -2.12, 33.09], [-6.15, -4.41, 31.53], [-4.48, 0.31, 47.3], [-2.1, 0.77, 45.57], [-2.9, -1.53, 43.55], [-4.48, 0.31, 41.57], [-2.1, 0.76, 39.83], [-2.9, -1.53, 37.12], [-4.49, 0.3, 35.55], [-2.14, 0.66, 33.15], [-2.92, -1.63, 31.59], [-2.1, 7.19, 47.3], [-6.07, 2.15, 45.57], [-6.87, -0.15, 43.55], [-2.1, 7.19, 41.57], [-6.07, 2.14, 39.83], [-6.87, -0.15, 37.12], [-2.1, 7.18, 35.55], [-6.13, 2.01, 33.08], [-6.9, -0.29, 31.52]], "largest_force_eV_per_A": 0.028}, "run_times": ["structure search with the learned potential PET-MAD and D3 (120 atoms): 146 s on 16 vCPUs (AMD EPYC).", "r²SCAN+rVV10 potentials and edges of a bulk crystal in our DFT code (3 atoms): 9 s on 16 vCPUs (AMD EPYC).", "HSE06 band edges of a bulk crystal in our DFT code (3 atoms): 17 s on 16 vCPUs (AMD EPYC).", "r²SCAN+rVV10 relaxation of a slab in our DFT code, 5 runs (36 to 120 atoms): 21 to 223 s each on 16 vCPUs (AMD EPYC, Intel Xeon).", "r²SCAN+rVV10 single point of a slab in our DFT code, 2 runs (120 atoms): 165 to 304 s each on 60 vCPUs (AMD EPYC).", "r²SCAN+rVV10 single point of a slab in our DFT code, 3 runs (36 to 84 atoms): 25 to 111 s each on 16 vCPUs (AMD EPYC, Intel Xeon)."]}